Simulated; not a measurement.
{"material": "F-43m BeS(100) on P2/c ZnWO₄(010)", "family": "junctions of semiconductors and insulators", "design": {"substrate": "ZnWO4", "film": "BeS", "fit": 1}, "method": "One abrupt interface between two stoichiometric slabs in vacuum, at 0 K, with the film strained to the substrate. Indices are on the axes of each space group's standard setting. Each crystal was relaxed beforehand in r²SCAN+rVV10 in VASP. The learned potential PET-MAD ranked its faces and endings, and with D3 chose the arrangement, and but for magnetic metals and some other magnets set the film's thinning and inner displacements and each slab's far face, which DFT holds as they are. r²SCAN+rVV10 in our DFT code (PAW, 480 eV, dipole correction) relaxed up to 6 Å on each side of the interface, and the same atoms of each slab alone, for up to three pairs of endings. The values are those of the pair with the highest work of separation less the cost of its two cuts, which is the potential's less what the bare slabs gain in DFT. Band edges are those of the unstrained bulk crystals in HSE06, plus any spin–orbit shift from r²SCAN in VASP, lined up by the atoms' potentials in each slab's middle, and followed to the interface along any field there.", "check_against_measurements": {"summary": "The valence offsets were compared with published measurements on 103 pairs, whatever face was measured, and the conduction offsets on 40, many of them derived from measured gaps. They were 0.91 and 0.93 eV off (root mean square). Half of the valence offsets were within 0.38 eV, but 19 missed by over 1 eV, and the worst by 3.9 eV. Sorted afterwards, those with a face that is said to be made neutral by a partly filled plane, or with a warning of a field, did no better than predicting no change, and those with a gap of over 6 eV were about 1.2 eV off. The work and the dipole are unchecked. About a fifth of the library was added after this comparison: most of its magnets, ordered alloys and semimetals, every crystal of over 24 atoms, and those with Pr, Nd or a noble gas.", "properties": {"valence offset": {"bar": "missed, with a mean error in a change of 0.92 eV, against a bar of 0.35 and 1.76 for predicting no change", "least_change_taken_as_resolved": "0.95 eV"}, "conduction offset": {"bar": "missed, with a mean error in a change of 0.70 eV, against a bar of 0.35 and 1.42 for predicting no change", "least_change_taken_as_resolved": "0.95 eV"}}}, "known_limit": "Our DFT code often warns that a k-mesh, which is shifted off Γ, lacks the crystal's symmetry. For 107 bulk crystals with that warning, the HSE06 gaps were within 0.1 eV of VASP's. Its effect on the slabs is untested.", "warnings": ["Nothing tests how far the two crystals would react in time, or whether this interface could be grown. Other faces, endings or oxygen contents can give very different values."], "caution": "Some of these results are doubtful; see the notes after them.", "substrate": {"formula": "ZnWO4", "space_group": "P2/c", "lattice_lengths_A": [4.661, 5.689, 4.908], "face": "(010)", "cells_in_the_ending": 1, "outer_planes_before_relaxing": "O₂, Zn at 0.3 Å, W at 1.1 Å, O₂ at 1.6 Å", "on_the_relaxed_bare_face": "each element's outermost atom lies at a depth of 0.0 Å for O, 0.5 Å for Zn and 1.1 Å for W", "hse06_gap_eV": 4.35, "r2scan_rvv10_gap_without_spin_orbit_coupling_eV": 3.26, "spin_orbit_coupling_included": true, "bare_ionisation_energy_eV": 8.18, "bare_electron_affinity_eV": 3.83}, "film": {"formula": "BeS", "space_group": "F-43m", "lattice_lengths_A": [4.865, 4.865, 4.865], "face": "(100)", "cells_in_the_ending": 2, "outer_planes_before_relaxing": "Be, S₂ at 1.2 Å, Be₂ at 2.4 Å", "on_the_relaxed_bare_face": "each element's outermost atom lies at a depth of 0.0 Å for Be and 0.2 Å for S", "note": "The lattice lengths are the unstrained crystal's, and the bare levels the strained film's.", "hse06_gap_eV": 4.08, "r2scan_rvv10_gap_without_spin_orbit_coupling_eV": 3.53, "spin_orbit_coupling_included": false, "bare_ionisation_energy_eV": 6.54, "bare_electron_affinity_eV": 2.46}, "fit": "2 cells of BeS(100) on 1 of ZnWO₄(010), with [001] along [100], in 22.9 Å² and 80 atoms; the film is strained by +0.9% and −4.2% in the plane and +1.6% along its normal", "values": {"valence_offset_eV": 2.37, "conduction_offset_eV": 2.1, "work_of_separation_J_per_m2": 1.52, "shortest_distance_across_A": 1.7, "interface_dipole_eV": 0.73, "alignment": "staggered (type II), with the lower conduction edge in ZnWO₄ and the higher valence edge in BeS"}, "standard_errors": {}, "definitions": {"valence_offset_eV": "The film's valence edge less the substrate's.", "conduction_offset_eV": "The film's conduction edge less the substrate's.", "work_of_separation_J_per_m2": "The energy to part the interface into two relaxed slabs, with the film still strained.", "shortest_distance_across_A": "The shortest distance between an atom of the substrate and one of the film.", "interface_dipole_eV": "How far joining raises the film's levels against the substrate's, from where a common vacuum level puts them."}, "search": ["the learned potential PET-MAD, with D3's dispersion, relaxed 32 placings of 2 pairs of endings, and has a work of separation of 1.64 J/m² for this one", "ZnWO₄ ends, before relaxing and in one cell of its face, in O₂, Zn at 0.3 Å, W at 1.1 Å, O₂ at 1.6 Å", "BeS(100) is made neutral by a partly filled outer plane, and ends, before relaxing and in 2 cells of its face, in Be, S₂ at 1.2 Å, Be₂ at 2.4 Å"], "other_endings": ["in the same DFT with BeS ending in S, Be₂ at 1.2 Å, S₂ at 2.4 Å, which ranks 1.21 J/m² behind: valence offset −1.27 eV, conduction offset −1.54 eV, dipole −0.83 eV and work of separation 0.35 J/m², with a bare ionisation energy of 8.62 eV for BeS and S–Zn nearest across (its joined cell's furthest atom, of Be, moved 0.37 Å)"], "bonding": "shortest distance across 1.70 Å (Be–O, the film's atom first); contacts within 1.17 times their covalent radii and 0.7 Å of both atoms' shortest: Be–O 8.7 per nm² at 1.70–1.72 Å, S–Zn 8.7 per nm² at 2.39–2.47 Å", "structure": {"cell_A": [[4.661, 0.0, 0.0], [0.041, 4.908, 0.0], [0.0, 0.0, 56.0]], "symbols": "O O Zn W O O O O W Zn O O O O Zn W O O O O W Zn O O O O Zn W O O O O W Zn O O O O Zn W O O O O W Zn O O Be S S Be Be S S Be Be S S Be Be S S Be Be S S Be Be S S Be Be S S Be Be S S Be", "substrate_atoms": 48, "positions_from_the_learned_potential_A": [[1.23, 4.59, 7.48], [3.48, 2.78, 7.48], [4.67, 1.24, 8.02], [2.36, 3.69, 8.53], [1.31, 2.19, 9.05], [3.36, 0.28, 9.05], [3.37, 2.75, 10.23], [1.35, 4.62, 10.23], [2.34, 1.23, 10.7], [4.69, 3.68, 11.45], [3.53, 0.47, 11.8], [1.15, 1.98, 11.8], [1.17, 4.43, 13.18], [3.55, 2.93, 13.18], [0.01, 1.23, 13.49], [2.36, 3.68, 14.29], [1.33, 2.14, 14.73], [3.35, 0.32, 14.73], [3.37, 2.77, 15.93], [1.35, 4.59, 15.93], [2.34, 1.23, 16.37], [4.69, 3.68, 17.16], [3.53, 0.48, 17.48], [1.15, 1.98, 17.48], [1.17, 4.43, 18.86], [3.55, 2.93, 18.86], [0.01, 1.23, 19.18], [2.36, 3.68, 19.98], [1.33, 2.14, 20.42], [3.35, 0.32, 20.42], [3.37, 2.77, 21.61], [1.35, 4.59, 21.61], [2.34, 1.23, 22.05], [4.69, 3.68, 22.85], [3.53, 0.48, 23.17], [1.15, 1.98, 23.17], [1.19, 4.43, 24.54], [3.54, 2.95, 24.6], [4.64, 1.21, 24.8], [2.36, 3.72, 25.7], [1.25, 2.16, 26.06], [3.32, 0.36, 26.12], [3.24, 2.81, 27.4], [1.19, 4.64, 27.19], [2.11, 1.24, 27.61], [4.22, 3.54, 29.2], [3.07, 0.4, 28.95], [1.08, 1.99, 28.92], [4.36, 3.59, 48.52], [3.05, 0.02, 48.29], [0.96, 2.26, 48.29], [4.34, 1.14, 47.03], [2.03, 3.59, 47.02], [3.19, 2.37, 45.78], [0.87, 4.82, 45.78], [4.36, 3.59, 44.55], [2.01, 1.14, 44.56], [3.21, 4.82, 43.33], [0.85, 2.37, 43.33], [4.34, 1.14, 42.1], [2.03, 3.59, 42.1], [3.19, 2.37, 40.86], [0.88, 4.82, 40.86], [4.36, 3.59, 39.63], [2.01, 1.14, 39.63], [3.21, 4.82, 38.39], [0.85, 2.37, 38.39], [4.34, 1.14, 37.16], [2.03, 3.59, 37.16], [3.19, 2.37, 35.92], [0.88, 4.82, 35.92], [4.36, 3.59, 34.68], [2.01, 1.14, 34.7], [3.2, 4.83, 33.47], [0.86, 2.35, 33.47], [4.36, 1.12, 32.22], [2.02, 3.6, 32.25], [3.21, 2.42, 31.06], [0.84, 4.75, 30.99], [2.02, 1.13, 30.05]], "relaxed_positions_A": [[1.23, 4.59, 7.48], [3.48, 2.78, 7.48], [4.67, 1.24, 8.02], [2.36, 3.69, 8.53], [1.31, 2.19, 9.05], [3.36, 0.28, 9.05], [3.37, 2.75, 10.23], [1.35, 4.62, 10.23], [2.34, 1.23, 10.7], [4.69, 3.68, 11.45], [3.53, 0.47, 11.8], [1.15, 1.98, 11.8], [1.17, 4.43, 13.18], [3.55, 2.93, 13.18], [0.01, 1.23, 13.49], [2.36, 3.68, 14.29], [1.33, 2.14, 14.73], [3.35, 0.32, 14.73], [3.37, 2.77, 15.93], [1.35, 4.59, 15.93], [2.34, 1.23, 16.37], [4.69, 3.68, 17.16], [3.53, 0.48, 17.48], [1.15, 1.98, 17.48], [1.17, 4.43, 18.86], [3.55, 2.93, 18.86], [0.01, 1.23, 19.18], [2.36, 3.68, 19.98], [1.33, 2.14, 20.42], [3.35, 0.32, 20.42], [3.37, 2.77, 21.61], [1.35, 4.59, 21.61], [2.34, 1.23, 22.05], [4.69, 3.68, 22.85], [3.53, 0.48, 23.17], [1.15, 1.98, 23.17], [1.17, 4.43, 24.54], [3.52, 2.94, 24.59], [4.63, 1.21, 24.84], [2.35, 3.71, 25.7], [1.24, 2.15, 26.07], [3.31, 0.35, 26.12], [3.25, 2.8, 27.38], [1.2, 4.64, 27.2], [2.13, 1.24, 27.63], [4.28, 3.56, 29.24], [3.09, 0.4, 28.95], [1.1, 1.99, 28.92], [4.38, 3.6, 48.55], [3.07, 0.02, 48.32], [0.99, 2.26, 48.32], [4.36, 1.14, 47.06], [2.05, 3.6, 47.05], [3.21, 2.37, 45.81], [0.89, 4.82, 45.81], [4.38, 3.6, 44.58], [2.03, 1.14, 44.59], [3.23, 4.82, 43.36], [0.88, 2.37, 43.36], [4.36, 1.14, 42.13], [2.05, 3.6, 42.13], [3.21, 2.37, 40.89], [0.9, 4.82, 40.89], [4.38, 3.6, 39.66], [2.03, 1.14, 39.66], [3.23, 4.82, 38.42], [0.88, 2.37, 38.42], [4.36, 1.14, 37.19], [2.05, 3.6, 37.19], [3.21, 2.37, 35.95], [0.9, 4.82, 35.95], [4.38, 3.6, 34.72], [2.03, 1.15, 34.73], [3.22, 4.84, 33.49], [0.88, 2.36, 33.49], [4.37, 1.13, 32.25], [2.04, 3.61, 32.28], [3.23, 2.42, 31.06], [0.87, 4.76, 31.0], [2.05, 1.14, 30.07]], "largest_force_eV_per_A": 0.06}, "notes_on_the_results": {"warnings": ["BeS's bare levels, and so the dipole, are those of its partly filled plane, and may be far from a real surface's. So may the line-up, where the crystals hardly bond."]}, "run_times": ["structure search with the learned potential PET-MAD and D3 (80 atoms): 168 s on 16 vCPUs (AMD EPYC).", "r²SCAN+rVV10 potentials and edges of a bulk crystal in our DFT code, 2 runs (2 to 12 atoms): 4 to 11 s each on 16 vCPUs (AMD EPYC, Intel Xeon).", "HSE06 band edges of a bulk crystal in our DFT code, 2 runs (2 to 12 atoms): 6 to 9 s each on 16 vCPUs (AMD EPYC).", "r²SCAN+rVV10 relaxation of a slab in our DFT code, 5 runs (32 to 80 atoms): 24 to 308 s each on 16 vCPUs (Intel Xeon).", "r²SCAN+rVV10 single point of a slab in our DFT code, 5 runs (32 to 80 atoms): 13 to 70 s each on 16 vCPUs (Intel Xeon)."]}